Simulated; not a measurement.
{"material": "Fm-3m VH₂(111) on Pnma Sr₂Sn(100)", "family": "metals on semiconductors and insulators", "design": {"substrate": "Sr2Sn", "film": "VH2", "fit": 1}, "method": "One abrupt interface between two stoichiometric slabs in vacuum, at 0 K, with the film strained to the substrate. Indices are on the axes of each space group's standard setting. Each crystal was relaxed beforehand in r²SCAN+rVV10 in VASP. The learned potential PET-MAD ranked its faces and endings, and with D3 chose the arrangement, and but for magnetic metals and some other magnets set the film's thinning and inner displacements and each slab's far face, which DFT holds as they are. r²SCAN+rVV10 in our DFT code (PAW, 480 eV, dipole correction) relaxed up to 6 Å on each side of the interface, and the same atoms of each slab alone, for up to three pairs of endings. The values are those of the pair with the highest work of separation less the cost of its two cuts, which is the potential's less what the bare slabs gain in DFT. Band edges are those of the unstrained bulk crystals in HSE06, plus any spin–orbit shift from r²SCAN in VASP, lined up by the atoms' potentials in each slab's middle, and followed to the interface along any field there.", "check_against_measurements": {"summary": "The barriers were compared with published measurements on 249 pairs, whatever face was measured and with a pair's two barriers related by its measured gap, and were 0.45 eV off for electrons and 0.53 for holes (root mean square), with the largest misses on wide gaps. Their differences between two substrates under one metal beat predicting none, though for electrons only narrowly without the gaps of over 5 eV, but those between two metals on one substrate didn't: they were 0.44 eV off against 0.38, though 70% of those measured at 0.2 eV or more had the right sign. The works were compared with those of 62 pairs, mostly from liquid drops on ceramics or glass and then raised by 28% (the median by which the solid metals' calculated surface energies exceed their liquids' measured surface tensions), and were 0.76 J/m² too high on average, most of all on nitrides, SiC and diamond, and their differences were worse than predicting none (1.04 against 0.54 J/m²). The dipole is unchecked. Where two metals' barriers were calculated to differ by 0.65 eV or more, the measured difference was typically a third of that, so a ranking of metals is the calculation's, and may not hold in real contacts. The 25 electron barriers that were calculated at 0.6 eV or less, with 1.5 eV or more for holes, were 0.5 eV too low on average. About a fifth of the library was added after this comparison: most of its magnets, ordered alloys and semimetals, every crystal of over 24 atoms, and those with Pr, Nd or a noble gas. Eleven electron barriers with those metals, seven of them Cr's, were then 0.77 eV off, or 0.43 without Cr on BN, which was 2.2 eV too low. Three more were stopped unfinished.", "properties": {"electron barrier": {"bar": "missed, with an error in a change of substrate of 0.63 eV, against a bar of 0.40 and 1.31 for predicting no change", "least_change_taken_as_resolved": "0.65 eV"}, "hole barrier": {"bar": "missed, with an error in a change of substrate of 0.80 eV, against a bar of 0.40 and 1.71 for predicting no change", "least_change_taken_as_resolved": "0.8 eV"}}, "failed": {"a barrier's change between two metals on one substrate": "an error of 0.44 eV, against a bar of 0.40 and 0.38 for predicting no change", "work of separation": "an error in a change of 1.04 J/m², against a bar of 0.45 and 0.54 for predicting no change"}}, "known_limit": "Against measurements of liquid metals on crystals with a gap, this method's works of separation did worse than predicting no change. They are those of ideal, clean faces, and can be many times the measured ones, above all on diamond, SiC and nitrides.", "warnings": ["VH₂ is taken to have no magnetic order, and so has no spin here, whether or not r²SCAN would give it a moment.", "Nothing tests how far the two crystals would react in time, or whether this interface could be grown. Other faces, endings or oxygen contents can give very different values."], "caution": "Some of these results are doubtful; see the notes after them.", "substrate": {"formula": "Sr2Sn", "space_group": "Pnma", "lattice_lengths_A": [8.388, 5.35, 10.078], "face": "(100)", "cells_in_the_ending": 1, "outer_planes_before_relaxing": "Sr, Sr at 1.1 Å, Sn₂ at 1.9 Å, Sr at 2.7 Å", "on_the_relaxed_bare_face": "each element's outermost atom lies at a depth of 0.0 Å for Sr and 1.3 Å for Sn", "hse06_gap_eV": 0.53, "r2scan_rvv10_gap_without_spin_orbit_coupling_eV": 0.47, "spin_orbit_coupling_included": true, "bare_ionisation_energy_eV": 2.35, "bare_electron_affinity_eV": 1.83}, "film": {"formula": "VH2", "space_group": "Fm-3m", "lattice_lengths_A": [4.182, 4.182, 4.182], "face": "(111)", "cells_in_the_ending": 1, "outer_planes_before_relaxing": "H, V at 0.6 Å, H at 1.2 Å, H at 2.4 Å", "on_the_relaxed_bare_face": "each element's outermost atom lies at a depth of 0.0 Å for H and 0.8 Å for V", "note": "The lattice lengths are the unstrained crystal's, and the bare levels the strained film's.", "bare_work_function_eV": 4.51}, "fit": "14 cells of VH₂(111) on 2 of Sr₂Sn(100), with [1-21] along [010], in 107.8 Å² and 240 atoms; the film is strained by +4.5% and −2.6% in the plane and −0.5% along its normal", "values": {"electron_barrier_eV": 0.56, "hole_barrier_eV": -0.03, "work_of_separation_J_per_m2": 0.78, "shortest_distance_across_A": 2.52, "interface_dipole_eV": 2.12}, "standard_errors": {"electron_barrier_eV": 0.2, "hole_barrier_eV": 0.2, "interface_dipole_eV": 0.2}, "definitions": {"electron_barrier_eV": "The substrate's conduction edge less the Fermi level.", "hole_barrier_eV": "The Fermi level less the substrate's valence edge.", "work_of_separation_J_per_m2": "The energy to part the interface into two relaxed slabs, with the film still strained.", "shortest_distance_across_A": "The shortest distance between an atom of the substrate and one of the film.", "interface_dipole_eV": "How far joining raises the film's levels against the substrate's, from where a common vacuum level puts them.", "standard_errors": "Rough allowances for tied endings, a field in a slab, charge in r²SCAN's bands or a semimetal's gap on the k-mesh. They aren't statistical, and leave out the method's own error."}, "search": ["the learned potential PET-MAD, with D3's dispersion, relaxed 32 placings, and has a work of separation of 0.91 J/m² for this one", "Sr₂Sn ends, before relaxing and in one cell of its face, in Sr, Sr at 1.1 Å, Sn₂ at 1.9 Å, Sr at 2.7 Å", "VH₂ ends, before relaxing and in one cell of its face, in H, V at 0.6 Å, H at 1.2 Å, H at 2.4 Å"], "other_endings": [], "bonding": "shortest distance across 2.52 Å (H–Sr, the film's atom first); contacts within 1.17 times their covalent radii and 0.7 Å of both atoms' shortest: H–Sr 2.8 per nm² at 2.52–2.62 Å, V–Sr 3.7 per nm² at 3.16–3.35 Å", "structure": {"cell_A": [[5.35, 0.0, 0.0], [0.0, 20.155, 0.0], [0.0, 0.0, 48.0]], "symbols": "Sr Sr Sn Sn Sr Sr Sr Sr Sn Sn Sr Sr Sr Sr Sn Sn Sr Sr Sr Sr Sn Sn Sr Sr Sr Sr Sn Sn Sr Sr Sr Sr Sn Sn Sr Sr Sr Sr Sn Sn Sr Sr Sr Sr Sn Sn Sr Sr Sr Sr Sn Sn Sr Sr Sr Sr Sn Sn Sr Sr Sr Sr Sn Sn Sr Sr Sr Sr Sn Sn Sr Sr H V H H V H H V H H V H H V H H V H H V H H V H H V H H V H H V H H V H H V H H V H H V H H V H H V H H V H H V H H V H H V H H V H H V H H V H H V H H V H H V H H V H H V H H V H H V H H V H H V H H V H H V H H V H H V H H V H H V H H V H H V H H V H H V H H V H H V H H V H H V H H V H H V H H V H H V H H V H H V H H V H H V H H V H", "substrate_atoms": 72, "positions_from_the_learned_potential_A": [[1.34, 8.2, 6.56], [1.34, 4.12, 7.04], [4.02, 6.24, 7.83], [1.34, 1.13, 8.28], [4.02, 9.5, 8.99], [4.02, 3.24, 9.97], [1.35, 6.86, 10.42], [1.34, 0.74, 11.58], [4.01, 9.0, 12.36], [1.34, 3.96, 12.38], [4.01, 5.78, 13.16], [4.01, 1.82, 14.29], [1.34, 8.25, 14.65], [1.34, 4.3, 15.78], [4.01, 6.12, 16.56], [1.34, 1.08, 16.58], [4.01, 9.33, 17.35], [4.01, 3.21, 18.48], [1.34, 6.86, 18.84], [1.34, 0.74, 19.97], [4.01, 9.0, 20.75], [1.34, 3.96, 20.77], [4.01, 5.78, 21.55], [4.01, 1.82, 22.68], [1.34, 8.25, 23.04], [1.34, 4.3, 24.17], [4.01, 6.12, 24.94], [1.34, 1.08, 24.96], [4.01, 9.32, 25.8], [4.01, 3.28, 27.01], [1.33, 6.8, 27.5], [1.31, 0.56, 28.32], [4.01, 8.92, 29.11], [1.35, 3.83, 29.34], [3.96, 5.93, 30.55], [3.95, 1.77, 30.73], [1.34, 18.28, 6.56], [1.34, 14.2, 7.04], [4.02, 16.32, 7.83], [1.34, 11.2, 8.28], [4.02, 19.57, 8.99], [4.02, 13.32, 9.97], [1.35, 16.94, 10.42], [1.34, 10.82, 11.58], [4.01, 19.08, 12.36], [1.34, 14.04, 12.38], [4.01, 15.86, 13.16], [4.01, 11.9, 14.29], [1.34, 18.33, 14.65], [1.34, 14.37, 15.78], [4.01, 16.19, 16.56], [1.34, 11.16, 16.58], [4.01, 19.41, 17.35], [4.01, 13.29, 18.48], [1.34, 16.94, 18.84], [1.34, 10.82, 19.97], [4.01, 19.08, 20.75], [1.34, 14.04, 20.77], [4.01, 15.86, 21.55], [4.01, 11.9, 22.68], [1.34, 18.33, 23.04], [1.34, 14.37, 24.17], [4.01, 16.19, 24.94], [1.34, 11.16, 24.96], [4.01, 19.4, 25.69], [4.01, 13.4, 26.99], [1.33, 16.88, 27.45], [1.33, 10.68, 28.41], [3.99, 18.95, 28.91], [1.33, 13.98, 29.3], [3.97, 16.04, 30.55], [3.98, 12.12, 30.73], [3.68, 12.61, 41.44], [1.9, 12.61, 40.67], [2.84, 14.05, 40.16], [1.92, 12.62, 38.93], [2.85, 14.06, 38.33], [3.78, 12.62, 37.75], [2.84, 14.06, 36.52], [3.76, 12.62, 35.94], [2.03, 12.62, 35.33], [3.79, 12.61, 34.13], [2.04, 12.65, 33.55], [2.99, 14.04, 32.74], [3.68, 15.49, 41.44], [1.9, 15.49, 40.67], [2.84, 16.93, 40.16], [1.92, 15.5, 38.93], [2.85, 16.94, 38.33], [3.78, 15.5, 37.75], [2.85, 16.94, 36.52], [3.76, 15.5, 35.94], [2.03, 15.5, 35.31], [3.77, 15.5, 34.12], [2.04, 15.46, 33.52], [2.97, 16.93, 32.8], [1.01, 14.05, 41.44], [4.57, 14.05, 40.67], [0.16, 15.49, 40.16], [4.6, 14.06, 38.93], [0.18, 15.5, 38.33], [1.1, 14.06, 37.75], [0.17, 15.5, 36.52], [1.09, 14.06, 35.94], [4.69, 14.06, 35.34], [1.09, 14.06, 34.11], [4.71, 14.06, 33.56], [0.22, 15.52, 32.77], [3.68, 18.37, 41.44], [1.9, 18.37, 40.67], [2.84, 19.81, 40.16], [1.92, 18.38, 38.93], [2.85, 19.82, 38.33], [3.78, 18.38, 37.75], [2.84, 19.81, 36.52], [3.76, 18.38, 35.94], [2.03, 18.38, 35.32], [3.79, 18.38, 34.11], [2.06, 18.38, 33.56], [2.96, 19.85, 32.8], [1.01, 16.93, 41.44], [4.57, 16.93, 40.67], [0.16, 18.37, 40.16], [4.6, 16.94, 38.93], [0.18, 18.38, 38.33], [1.1, 16.94, 37.75], [0.17, 18.37, 36.52], [1.1, 16.94, 35.94], [4.7, 16.94, 35.36], [1.13, 16.92, 34.11], [4.75, 16.94, 33.6], [0.29, 18.36, 32.82], [3.68, 1.09, 41.44], [1.9, 1.1, 40.67], [2.84, 2.53, 40.16], [1.92, 1.1, 38.93], [2.85, 2.54, 38.33], [3.78, 1.1, 37.75], [2.85, 2.53, 36.52], [3.77, 1.09, 35.95], [2.03, 1.1, 35.35], [3.79, 1.1, 34.14], [2.05, 1.1, 33.59], [2.99, 2.52, 32.86], [1.01, 19.81, 41.44], [4.57, 19.81, 40.67], [0.16, 1.09, 40.16], [4.6, 19.82, 38.93], [0.18, 1.1, 38.33], [1.1, 19.82, 37.75], [0.18, 1.1, 36.52], [1.09, 19.81, 35.94], [4.7, 19.82, 35.34], [1.11, 19.81, 34.11], [4.73, 19.82, 33.57], [0.24, 1.13, 32.8], [3.68, 3.97, 41.44], [1.9, 3.97, 40.67], [2.84, 5.41, 40.16], [1.92, 3.98, 38.93], [2.85, 5.42, 38.33], [3.78, 3.98, 37.75], [2.85, 5.43, 36.52], [3.75, 3.99, 35.95], [2.03, 3.98, 35.3], [3.77, 3.99, 34.14], [2.05, 3.98, 33.48], [2.98, 5.43, 32.82], [1.01, 2.53, 41.44], [4.57, 2.53, 40.67], [0.16, 3.97, 40.16], [4.6, 2.54, 38.93], [0.18, 3.98, 38.33], [1.1, 2.54, 37.75], [0.16, 3.98, 36.53], [1.11, 2.55, 35.95], [4.69, 2.54, 35.39], [1.14, 2.56, 34.13], [4.76, 2.57, 33.64], [0.25, 3.98, 32.81], [3.68, 6.85, 41.44], [1.9, 6.85, 40.67], [2.84, 8.29, 40.16], [1.92, 6.86, 38.93], [2.85, 8.3, 38.33], [3.78, 6.86, 37.75], [2.83, 8.3, 36.52], [3.77, 6.88, 35.93], [2.03, 6.86, 35.33], [3.78, 6.86, 34.11], [2.05, 6.85, 33.56], [2.93, 8.27, 32.78], [1.01, 5.41, 41.44], [4.57, 5.41, 40.67], [0.16, 6.85, 40.16], [4.6, 5.42, 38.93], [0.18, 6.86, 38.33], [1.1, 5.42, 37.75], [0.17, 6.85, 36.52], [1.11, 5.41, 35.94], [4.69, 5.42, 35.37], [1.13, 5.41, 34.12], [4.75, 5.41, 33.62], [0.25, 6.81, 32.75], [3.68, 9.73, 41.44], [1.9, 9.73, 40.67], [2.84, 11.17, 40.16], [1.92, 9.74, 38.93], [2.85, 11.18, 38.33], [3.78, 9.74, 37.75], [2.85, 11.17, 36.52], [3.77, 9.72, 35.94], [2.02, 9.73, 35.33], [3.78, 9.7, 34.11], [2.05, 9.72, 33.56], [2.96, 11.18, 32.85], [1.01, 8.29, 41.44], [4.57, 8.29, 40.67], [0.16, 9.73, 40.16], [4.6, 8.3, 38.93], [0.18, 9.74, 38.33], [1.1, 8.3, 37.75], [0.17, 9.73, 36.52], [1.08, 8.3, 35.92], [4.7, 8.29, 35.29], [1.09, 8.28, 34.08], [4.71, 8.29, 33.47], [0.3, 9.76, 32.79], [1.01, 11.17, 41.44], [4.57, 11.17, 40.67], [0.16, 12.61, 40.16], [4.6, 11.18, 38.93], [0.18, 12.62, 38.33], [1.1, 11.18, 37.75], [0.17, 12.62, 36.52], [1.1, 11.18, 35.95], [4.69, 11.18, 35.38], [1.14, 11.18, 34.13], [4.76, 11.13, 33.63], [0.23, 12.58, 32.82]], "relaxed_positions_A": [[1.34, 8.2, 6.56], [1.34, 4.12, 7.04], [4.02, 6.24, 7.83], [1.34, 1.13, 8.28], [4.02, 9.5, 8.99], [4.02, 3.24, 9.97], [1.35, 6.86, 10.42], [1.34, 0.74, 11.58], [4.01, 9.0, 12.36], [1.34, 3.96, 12.38], [4.01, 5.78, 13.16], [4.01, 1.82, 14.29], [1.34, 8.25, 14.65], [1.34, 4.3, 15.78], [4.01, 6.12, 16.56], [1.34, 1.08, 16.58], [4.01, 9.33, 17.35], [4.01, 3.21, 18.48], [1.34, 6.86, 18.84], [1.34, 0.74, 19.97], [4.01, 9.0, 20.75], [1.34, 3.96, 20.77], [4.01, 5.78, 21.55], [4.01, 1.82, 22.68], [1.34, 8.25, 23.04], [1.34, 4.3, 24.17], [4.01, 6.12, 24.94], [1.34, 1.08, 24.96], [4.02, 9.31, 25.71], [4.05, 3.27, 26.94], [1.37, 6.78, 27.44], [1.36, 0.55, 28.31], [4.03, 8.84, 28.99], [1.42, 3.81, 29.32], [4.09, 5.89, 30.48], [4.05, 1.86, 30.68], [1.34, 18.28, 6.56], [1.34, 14.2, 7.04], [4.02, 16.32, 7.83], [1.34, 11.2, 8.28], [4.02, 19.57, 8.99], [4.02, 13.32, 9.97], [1.35, 16.94, 10.42], [1.34, 10.82, 11.58], [4.01, 19.08, 12.36], [1.34, 14.04, 12.38], [4.01, 15.86, 13.16], [4.01, 11.9, 14.29], [1.34, 18.33, 14.65], [1.34, 14.37, 15.78], [4.01, 16.19, 16.56], [1.34, 11.16, 16.58], [4.01, 19.41, 17.35], [4.01, 13.29, 18.48], [1.34, 16.94, 18.84], [1.34, 10.82, 19.97], [4.01, 19.08, 20.75], [1.34, 14.04, 20.77], [4.01, 15.86, 21.55], [4.01, 11.9, 22.68], [1.34, 18.33, 23.04], [1.34, 14.37, 24.17], [4.01, 16.19, 24.94], [1.34, 11.16, 24.96], [4.02, 19.39, 25.69], [4.03, 13.34, 26.93], [1.36, 16.87, 27.43], [1.36, 10.62, 28.33], [4.03, 18.94, 28.95], [1.39, 13.9, 29.34], [4.07, 16.01, 30.49], [4.07, 11.95, 30.69], [3.72, 12.61, 41.45], [1.94, 12.61, 40.69], [2.88, 14.05, 40.17], [1.96, 12.62, 38.94], [2.89, 14.06, 38.34], [3.82, 12.62, 37.76], [2.85, 14.07, 36.53], [3.77, 12.63, 35.96], [2.04, 12.62, 35.34], [3.75, 12.62, 34.15], [2.0, 12.65, 33.57], [2.97, 14.06, 32.75], [3.72, 15.49, 41.45], [1.94, 15.49, 40.69], [2.88, 16.93, 40.17], [1.96, 15.5, 38.94], [2.89, 16.94, 38.34], [3.82, 15.5, 37.76], [2.86, 16.94, 36.53], [3.77, 15.5, 35.95], [2.04, 15.5, 35.33], [3.73, 15.51, 34.14], [2.0, 15.48, 33.56], [2.95, 16.92, 32.77], [1.05, 14.05, 41.45], [4.61, 14.05, 40.69], [0.2, 15.49, 40.17], [4.64, 14.06, 38.94], [0.21, 15.5, 38.34], [1.14, 14.06, 37.76], [0.19, 15.5, 36.53], [1.11, 14.06, 35.92], [4.7, 14.06, 35.36], [1.06, 14.07, 34.09], [4.68, 14.07, 33.61], [0.19, 15.52, 32.76], [3.72, 18.37, 41.45], [1.94, 18.37, 40.69], [2.88, 19.81, 40.17], [1.96, 18.38, 38.94], [2.89, 19.82, 38.34], [3.82, 18.38, 37.76], [2.85, 19.81, 36.53], [3.77, 18.38, 35.93], [2.03, 18.37, 35.33], [3.74, 18.38, 34.11], [2.01, 18.38, 33.57], [2.91, 19.85, 32.77], [1.05, 16.93, 41.45], [4.61, 16.93, 40.69], [0.2, 18.37, 40.17], [4.64, 16.94, 38.94], [0.21, 18.38, 38.34], [1.14, 16.94, 37.76], [0.18, 18.38, 36.53], [1.1, 16.94, 35.94], [4.71, 16.93, 35.38], [1.09, 16.93, 34.11], [4.7, 16.94, 33.64], [0.23, 18.36, 32.78], [3.72, 1.09, 41.45], [1.94, 1.09, 40.69], [2.88, 2.53, 40.17], [1.96, 1.1, 38.94], [2.89, 2.54, 38.34], [3.82, 1.1, 37.76], [2.85, 2.54, 36.53], [3.77, 1.09, 35.96], [2.03, 1.11, 35.36], [3.74, 1.1, 34.15], [1.99, 1.09, 33.62], [2.95, 2.52, 32.85], [1.05, 19.81, 41.45], [4.61, 19.81, 40.69], [0.2, 1.09, 40.17], [4.64, 19.82, 38.94], [0.21, 1.1, 38.34], [1.14, 19.82, 37.76], [0.19, 1.1, 36.53], [1.1, 19.82, 35.92], [4.7, 19.82, 35.34], [1.05, 19.8, 34.1], [4.66, 19.81, 33.57], [0.21, 1.12, 32.79], [3.72, 3.97, 41.45], [1.94, 3.97, 40.69], [2.88, 5.41, 40.17], [1.96, 3.98, 38.94], [2.89, 5.42, 38.34], [3.82, 3.98, 37.76], [2.85, 5.43, 36.53], [3.76, 3.99, 35.96], [2.03, 3.98, 35.31], [3.72, 3.99, 34.14], [1.99, 3.99, 33.51], [2.95, 5.44, 32.79], [1.05, 2.53, 41.45], [4.61, 2.53, 40.69], [0.2, 3.97, 40.17], [4.64, 2.54, 38.94], [0.21, 3.98, 38.34], [1.14, 2.54, 37.76], [0.18, 3.99, 36.54], [1.1, 2.55, 35.94], [4.69, 2.54, 35.42], [1.1, 2.55, 34.12], [4.72, 2.57, 33.69], [0.18, 3.98, 32.78], [3.72, 6.85, 41.45], [1.94, 6.85, 40.69], [2.88, 8.29, 40.17], [1.96, 6.86, 38.94], [2.89, 8.3, 38.34], [3.82, 6.86, 37.76], [2.84, 8.3, 36.53], [3.77, 6.87, 35.94], [2.03, 6.86, 35.34], [3.74, 6.87, 34.13], [1.99, 6.87, 33.59], [2.89, 8.29, 32.77], [1.05, 5.41, 41.45], [4.61, 5.41, 40.69], [0.2, 6.85, 40.17], [4.64, 5.42, 38.94], [0.21, 6.86, 38.34], [1.14, 5.42, 37.76], [0.18, 6.86, 36.53], [1.1, 5.42, 35.93], [4.7, 5.43, 35.39], [1.08, 5.42, 34.11], [4.7, 5.42, 33.65], [0.2, 6.83, 32.74], [3.72, 9.73, 41.45], [1.94, 9.73, 40.69], [2.88, 11.17, 40.17], [1.96, 9.74, 38.94], [2.89, 11.18, 38.34], [3.82, 9.74, 37.76], [2.86, 11.18, 36.53], [3.77, 9.73, 35.94], [2.03, 9.74, 35.34], [3.73, 9.73, 34.12], [2.0, 9.73, 33.58], [2.95, 11.19, 32.83], [1.05, 8.29, 41.45], [4.61, 8.29, 40.69], [0.2, 9.73, 40.17], [4.64, 8.3, 38.94], [0.21, 9.74, 38.34], [1.14, 8.3, 37.76], [0.18, 9.74, 36.53], [1.09, 8.3, 35.92], [4.7, 8.3, 35.31], [1.04, 8.3, 34.09], [4.66, 8.31, 33.54], [0.23, 9.78, 32.77], [1.05, 11.17, 41.45], [4.61, 11.17, 40.69], [0.2, 12.61, 40.17], [4.64, 11.18, 38.94], [0.21, 12.62, 38.34], [1.14, 11.18, 37.76], [0.18, 12.63, 36.53], [1.1, 11.18, 35.95], [4.7, 11.19, 35.42], [1.11, 11.19, 34.13], [4.73, 11.15, 33.69], [0.19, 12.59, 32.81]], "largest_force_eV_per_A": 0.057}, "notes_on_the_results": {"warnings": ["The Fermi level has reached r²SCAN's own valence band, whose carriers hold it back, so the barriers are less sure. The edges are read just behind the relaxed atoms.", "A negative barrier's size isn't reliable, since the edges were corrected after the charge had settled, and the k-mesh misses the band's extremum. It means that there is little or no barrier, and that the other is about the gap."]}, "run_times": ["structure search with the learned potential PET-MAD and D3 (240 atoms): 328 s on 16 vCPUs (AMD EPYC).", "r²SCAN+rVV10 potentials and edges of a bulk crystal in our DFT code (12 atoms): 5 s on 16 vCPUs (AMD EPYC).", "HSE06 band edges of a bulk crystal in our DFT code (12 atoms): 15 s on 16 vCPUs (Intel Xeon).", "r²SCAN+rVV10 relaxation of a slab in our DFT code, 3 runs (72 to 240 atoms): 211 to 1,213 s each on 16 vCPUs (Intel Xeon).", "r²SCAN+rVV10 single point of a slab in our DFT code (240 atoms): 317 s on 60 vCPUs (Intel Xeon).", "r²SCAN+rVV10 single point of a slab in our DFT code, 2 runs (72 to 168 atoms): 187 to 198 s each on 16 vCPUs (Intel Xeon)."]}